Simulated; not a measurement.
{"formula": "BaSr2Ge3S9", "space_group": "P-1", "property": "effective masses", "method": {"name": "r²SCAN+rVV10 without spin–orbit coupling or phonons, as the bare bands' conductivity masses, averaged over each edge's carriers at 300 K", "program": "The DFT code and BoltzTraP2 26.3.1", "known_error": "In our tests against HSE06 with spin–orbit coupling, r²SCAN's mean masses were 8% off for the electrons of 12 semiconductors and 13% off for the holes of nine, which were mostly too light."}, "notes": ["A carrier's mass is the harmonic mean over directions.", "The distance to the next band is the least at one k-point, among the states within 0.1 eV of the edge.", "Coordinates of k are in the reciprocal axes of the conventional cell.", "The remaining notes are on the crystal's structure and ground state.", "The gap in r²SCAN+rVV10 is typically 20 to 30% too narrow, by our tests."], "caution": "Some of these results are doubtful; see the notes after them.", "values": {"electron_mass_mₑ": 1.6, "electron_masses_by_direction_mₑ": {"at 10° from [110]": 0.92, "at 21° from [1−10]": 2.1, "at 11° from c": 3.6}, "electron_density_of_states_mass_mₑ": 2.7, "effective_density_of_conduction_states_at_300_K_per_cm3": 1.1e+20, "conduction_bottom_at": "near k = (−0.34, 0.34, 0.4)", "distance_to_the_next_conduction_band_eV": 0.01, "hole_mass_mₑ": 1.3, "hole_masses_by_direction_mₑ": {"along [1−10]": 0.44, "at 26° from [110]": 15, "at 15° from c": 28}, "hole_density_of_states_mass_mₑ": 3.6, "effective_density_of_valence_states_at_300_K_per_cm3": 1.7e+20, "valence_top_at": "zone-boundary point k = (0, 0, 0.5)", "distance_to_the_next_valence_band_eV": 0.23}, "structure": {"cell": {"a": 8.425, "b": 8.426, "c": 11.909, "alpha": 91, "beta": 109.08, "gamma": 103.39}, "sites": [["Ba", "2i", 0.1503, 0.0808, 0.3532], ["Sr", "2i", 0.2269, 0.5753, 0.6932], ["Sr", "2i", 0.2451, 0.2477, 1.001], ["Ge", "2i", 0.2528, 0.7697, 0.0379], ["Ge", "2i", 0.2954, 0.5602, 0.3154], ["Ge", "2i", 0.3603, 0.0896, 0.6967], ["S", "2i", 0.0657, 0.8734, 0.9091], ["S", "2i", 0.1083, 0.6463, 0.1562], ["S", "2i", 0.1492, 0.456, 0.4277], ["S", "2i", 0.1852, 0.8766, 0.5787], ["S", "2i", 0.2001, 0.2311, 0.7416], ["S", "2i", 0.3677, 0.6089, 0.9654], ["S", "2i", 0.4002, 0.371, 0.2615], ["S", "2i", 0.4539, 0.995, 0.1462], ["S", "2i", 0.4818, 0.7965, 0.4151]], "relaxed_in": "r²SCAN+rVV10", "starting_structure": "a guess, made by putting other elements into another crystal's structure, and relaxing or resizing it with learned potentials"}, "ground_state": {"method": "r²SCAN+rVV10", "program": "dft", "energy_above_hull_meV_per_atom": 0, "magnetic_order": "none"}, "notes_on_the_results": {"notes": ["HSE06 puts the conduction bottom at Γ, so the electrons' masses may differ from these."]}, "run_times": {"this_property": ["r²SCAN+rVV10 single point with band energies, 7 runs (30 atoms, 18 k-points): from 14 s (bands at 2 k-points) to 83 s (bands at 320 k-points) on 16 vCPUs (AMD EPYC), summing to 5.7 min.", "BoltzTraP2, band interpolation and Boltzmann transport (30 atoms, 10 bands, 562 irreducible k-points): 35 s on 4 vCPUs (AMD EPYC).", "Together these used 94 vCPU-minutes."]}}